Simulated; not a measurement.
{"formula": "Sc2Ru3Ir", "space_group": "P6_3/mmc", "property": "Bader charges", "method": {"name": "r²SCAN, with Bader's analysis of the density", "program": "our DFT code", "known_error": "In our tests on over 100 crystals, our DFT code's and VASP's mean charges of an element differed by 0.01 e in the median, and by about 0.3 e at most, in perchlorates, where our DFT code's match a calculation with all the electrons."}, "notes": ["A Bader charge is not an oxidation state: in a salt it's usually smaller, and in an alloy it also counts how the atoms share the space.", "Our own script averages the atoms' charges, and gives any maximum of the density on a bond between two like atoms of a non-metal or metalloid to those atoms.", "Electrons between the atoms, as in an electride, count as an atom's unless the density has a maximum there.", "The values leave out spin–orbit coupling."], "structure": {"cell": {"a": 5.077, "c": 8.711}, "sites": [["Sc", "4f", "1/3", "2/3", 0.0709], ["Ru", "6h", 0.828, 0.656, 0.25], ["Ir", "2a", 0, 0, 0]], "relaxed_in": "r²SCAN", "starting_structure": "a guess, made by putting other elements into a known structure and scaling its cell"}, "values": {"mean_charges_e": {"Sc": 1.61, "Ru": -0.66, "Ir": -1.26}, "mean_basin_volumes_Å3": {"Sc": 10.6, "Ru": 18.1, "Ir": 21.7}}, "ground_state": {"method": "r²SCAN", "program": "our DFT code", "energy_above_hull_meV_per_atom": 51, "magnetic_order": "none"}, "run_times": {"this_property": ["Our DFT code, r²SCAN single point with Bader charges (12 atoms, 600 k-points): 20 s on 4 vCPUs (AMD EPYC)."]}}